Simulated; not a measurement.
{"property": "nucleation of a metal on a surface: a small cluster, flat against heaped", "metal": "In", "atoms": 3, "substrate": "Mo(110)", "series": ["In clusters on Mo(110), by the number of atoms", "Clusters of 3 atoms on Mo(110), by the metal", "Clusters of 3 In atoms, by the substrate"], "slab": "The slab was cut from the bulk crystal, and its lowest 48 atoms are held. Its cell has 96 atoms.", "method": "Plane-wave PAW DFT, with a dipole correction, a 3×3 k-mesh and 0.15 eV of Gaussian smearing, from which the energies are extrapolated to none. r²SCAN+rVV10 (cutoff 450 eV) chose the structures. RPBE (420 eV) and PBEsol (420 eV) relaxed those again wherever they give a value, with no wider search. Each of these has its own lattice constant. In the DFT code each final energy had a search for lower electronic states with collinear spins, which doesn't try every magnetic order. There is no spin–orbit, zero-point or thermal term, and no vibrations were calculated. The free atom is in each method's lowest state, which needn't be the real atom's.", "search": "The learned potentials PET-MAD-S v1.6.0 and PET-OMat-S v1.0.0 (with D3) relaxed 200 random, grown and altered starts, and any that split or came within 4.3 Å of its periodic image was dropped. r²SCAN+rVV10 at 450 eV on a 2×2 k-mesh shifted off Γ began to relax 10 of their low structures, and went on with 5, of which 3 had the full settings. A potential also chose some of the relaxations' steps, but every structure here ends on DFT's own forces (at most 0.06 eV/Å, or 0.08 in the other relaxed methods).", "definitions": "A cluster is heaped if an atom sits on top of others, or stands over 1.2 Å above one and clearly further from the slab, so an upright one counts. Any other is called flat, and can be tilted, puckered or even three-dimensional. Either may be a saddle. One under which a bond of the slab has parted counts apart, as reacted. Reactions, alloying and defects weren't searched for. But for their difference, the energies are of the lower of flat and heaped, and a positive binding is a gain.", "known_errors": "This method missed our own marks against measurements. In r²SCAN+rVV10, dimers' binding on metals had a median error of 47% (0.09 eV; always guessing the measured median gives 34%), too strong in 6 of 14, with the right sign in 10 of 11 changes over 0.1 eV. Lone atoms' binding, nearly all on metals, had a median error of 26% (0.53 eV; always guessing the measured median gives 15%), too strong in 21 of 26, with the right sign in 48 of 62 changes over 0.1 eV. Whether the flat cluster of six is the lower gave the observed wetting in 50 of 59 pairs, and wrongly said 'wets' in 9 and 'does not wet' in 0, while guessing that metals alone are wetted gets 50. No nitride, silica or passivated face was among these. A search of twice the effort from another seed, on 25 random pairs of this sort, ended over 0.1 eV lower for 8 of 129 structures and as much higher for 1 (by at most 1.2 eV, or 11% of that one's binding against free atoms). It found 6 forms that the first hadn't, and missed 3. With a denser mesh (and a metal one layer thicker) or a wider sheet, the binding per atom of 12 clusters of four against free atoms moved by at most 0.09 eV (2%). Heaped less flat moved by at most 0.11 eV (10% of its mean size), but for one case whose new search missed the lowest heap, by 2.0 eV.", "energies_eV": {"heaped less flat, for the whole cluster (positive if flat is lower)": {"r²SCAN+rVV10": 1.41, "RPBE": 1.02, "PBEsol": 1.4}, "binding per atom, against lone adatoms": {"r²SCAN+rVV10": 0.17, "RPBE": 0.1, "PBEsol": 0.17}, "binding of the last atom, against a lone adatom": {"r²SCAN+rVV10": 0.26, "RPBE": 0.14, "PBEsol": 0.25}, "binding per atom, against free atoms": {"r²SCAN+rVV10": 3.51, "RPBE": 2.67, "PBEsol": 3.51}}, "agreement_on_the_sign": {"heaped less flat, for the whole cluster (positive if flat is lower)": "all 3 methods agree", "binding per atom, against lone adatoms": "all 3 methods agree"}, "structures_in_r²SCAN+rVV10": {"surface_cell_ang": [[10.89, -7.7], [7.26, 10.27]], "flat": {"shape": "planar", "raised_atoms": 0, "distances_between_neighbours_ang": [3.02, 3.02, 3.26], "each_atom's_nearest_in_the_slab_ang": ["Mo 2.78, Mo 2.86, Mo 3.16, Mo 3.18", "Mo 2.78, Mo 2.86, Mo 3.16, Mo 3.18", "Mo 2.87, Mo 2.87, Mo 2.98"], "heights_over_the_clean_slab's_highest_atom_but_H_ang": [2.31, 2.31, 2.36], "largest_move_of_a_slab_atom_but_H_ang": 0.08, "bader_charge_e": -0.07, "atoms'_Hirshfeld_moments_muB": [0.0, 0.0, 0.0], "moment_of_the_cell_muB": 0.0, "work_function_eV": 4.57, "binding_within_the_cluster_lifted_off_and_frozen_eV": 3.11, "binding_of_that_frozen_cluster_to_the_slab_eV": 7.41, "distance_to_its_periodic_image_ang": 9.3, "atoms_from_its_middle_ang": ["In -0.25 -1.82 -0.02", "In 1.63 0.84 -0.02", "In -1.38 0.98 0.03"], "nearest_slab_atoms_ang": ["Mo -1.13 -3.11 -2.32", "Mo 2.56 2.10 -2.32", "Mo 0.70 -0.49 -2.37", "Mo -0.16 2.13 -2.29", "Mo -2.06 -0.56 -2.29", "Mo -2.93 2.07 -2.27", "Mo 1.61 -3.08 -2.27", "Mo 3.44 -0.49 -2.27"]}, "heaped": {"shape": "planar", "raised_atoms": 1, "distances_between_neighbours_ang": [2.86, 2.86, 3.65], "each_atom's_nearest_in_the_slab_ang": ["Mo 2.71, Mo 2.86", "Mo 2.71, Mo 2.86", "Mo 4.37"], "heights_over_the_clean_slab's_highest_atom_but_H_ang": [2.27, 2.27, 4.37], "largest_move_of_a_slab_atom_but_H_ang": 0.1, "bader_charge_e": 0.04, "atoms'_Hirshfeld_moments_muB": [0.0, 0.0, 0.0], "moment_of_the_cell_muB": 0.0, "work_function_eV": 4.34, "binding_within_the_cluster_lifted_off_and_frozen_eV": 3.15, "binding_of_that_frozen_cluster_to_the_slab_eV": 5.97, "distance_to_its_periodic_image_ang": 8.9, "atoms_from_its_middle_ang": ["In 1.24 1.36 -0.70", "In -0.87 -1.62 -0.70", "In -0.37 0.26 1.40"], "nearest_slab_atoms_ang": ["Mo 2.09 2.48 -3.01", "Mo -1.65 -2.79 -3.01", "Mo 0.22 -0.15 -2.91", "Mo -0.70 2.43 -2.93", "Mo -2.53 -0.15 -2.93", "Mo 1.13 -2.74 -2.92", "Mo 2.96 -0.15 -2.92"]}}, "lone_adatom": {"binding_against_the_free_atom_eV": {"r²SCAN+rVV10": 3.34, "RPBE": 2.57, "PBEsol": 3.35}, "in_r²SCAN+rVV10": {"each_atom's_nearest_in_the_slab_ang": ["Mo 2.77, Mo 2.77, Mo 3.11, Mo 3.11"], "heights_over_the_clean_slab's_highest_atom_but_H_ang": [2.23], "largest_move_of_a_slab_atom_but_H_ang": 0.06, "bader_charge_e": 0.03, "atoms'_Hirshfeld_moments_muB": [0.0], "moment_of_the_cell_muB": 0.0, "work_function_eV": 4.63}}, "free_atom's_unpaired_electrons": {"r²SCAN+rVV10": 1.0, "RPBE": 1.0, "PBEsol": 1.0}, "clean_slab_in_r²SCAN+rVV10": {"work_function_eV": 4.75}, "other_runs": "Those of the lone adatom, the clean slab and the other references are in this pair's record of two atoms, and each smaller cluster's in its own.", "run_times": ["search for a cluster's structures on the learned potential PET-MAD-S v1.6.0 (99 atoms): 439 s on 8 vCPUs (AMD EPYC).", "search for a cluster's structures on the learned potential PET-OMat-S v1.0.0 (99 atoms): 258 s on 8 vCPUs (Intel Xeon).", "r²SCAN+rVV10 points of a first look at a cluster (first steps chosen on PET-MAD-S v1.6.0, corrected to them), in the DFT code, 5 runs (99 atoms): 252 to 419 s each on 8 vCPUs (AMD EPYC 9755, Intel Xeon).", "r²SCAN+rVV10 points of a first look at a cluster (first steps chosen on PET-OMat-S v1.0.0, corrected to them), in the DFT code, 5 runs (99 atoms): 136 to 430 s each on 8 vCPUs (AMD EPYC, AMD EPYC 9755).", "r²SCAN+rVV10 points that relax a cluster (first steps chosen on PET-OMat-S v1.0.0, corrected to them), in the DFT code, 2 runs (99 atoms): 480 to 528 s each on 8 vCPUs (AMD EPYC 9755).", "r²SCAN+rVV10 points that relax a cluster (first steps chosen on PET-MAD-S v1.6.0, corrected to them), in the DFT code, 2 runs (99 atoms): 173 to 215 s each on 8 vCPUs (AMD EPYC 9755).", "r²SCAN+rVV10 points that relax a cluster, with the search for lower states (first steps chosen on PET-OMat-S v1.0.0, corrected to them), in the DFT code, 2 runs (99 atoms): 912 to 1,115 s each on 32 vCPUs (AMD EPYC 9755, Intel Xeon).", "r²SCAN+rVV10 points that relax a cluster, with the search for lower states (first steps chosen on PET-MAD-S v1.6.0, corrected to them), in the DFT code (99 atoms): 457 s on 32 vCPUs (AMD EPYC).", "RPBE points that relax a cluster, with the search for lower states (first steps chosen on PET-OMat-S v1.0.0, corrected to them), in the DFT code (99 atoms): 541 s on 32 vCPUs (AMD EPYC 9755).", "PBEsol points that relax a cluster, with the search for lower states (first steps chosen on PET-OMat-S v1.0.0, corrected to them), in the DFT code (99 atoms): 371 s on 32 vCPUs (Intel Xeon).", "r²SCAN+rVV10 single points of a cluster lifted off its slab, with the search for lower states, in the DFT code, 2 runs (3 atoms): 143 to 276 s each on 8 vCPUs (AMD EPYC 9755).", "RPBE points that relax a cluster, with the search for lower states (first steps chosen on PET-MAD-S v1.6.0, corrected to them), in the DFT code (99 atoms): 463 s on 32 vCPUs (AMD EPYC 9755).", "PBEsol points that relax a cluster, with the search for lower states (first steps chosen on PET-MAD-S v1.6.0, corrected to them), in the DFT code (99 atoms): 335 s on 32 vCPUs (Intel Xeon)."]}